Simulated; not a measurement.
{"formula": "Rb2CaSi4O10", "space_group": "P-1", "property": "Bader charges", "method": {"name": "r²SCAN, with Bader's analysis of the density", "program": "our DFT code", "known_error": "In our tests on over 100 crystals, our DFT code's and VASP's mean charges of an element differed by 0.01 e in the median, and by about 0.3 e at most, in perchlorates, where our DFT code's match a calculation with all the electrons."}, "notes": ["Sites are numbered by element in the order of the structure's list, and are given only where an element's atoms differ by 0.05 e or more.", "A Bader charge is not an oxidation state: in a salt it's usually smaller, and in an alloy it also counts how the atoms share the space.", "Our own script averages the atoms' charges, and gives any maximum of the density on a bond between two like atoms of a non-metal or metalloid to those atoms.", "The remaining notes are on the crystal's structure and ground state.", "The gap in r²SCAN is typically 20 to 30% too narrow, by our tests."], "structure": {"cell": {"a": 7.138, "b": 8.611, "c": 10.363, "alpha": 106.23, "beta": 100.26, "gamma": 110.84}, "sites": [["Rb", "2i", 0.1541, 0.3214, 0.4944], ["Rb", "2i", 0.2078, 0.656, 0.924], ["Ca", "2i", 0.2471, 0.1963, 0.0908], ["Si", "2i", 0.123, 0.8875, 0.2431], ["Si", "2i", 0.2978, 0.6246, 0.3076], ["Si", "2i", 0.3096, 0.1396, 0.7512], ["Si", "2i", 0.4273, 0.822, 0.6366], ["O", "2i", 0.0706, 0.1245, 0.6892], ["O", "2i", 0.0812, 0.9133, 0.096], ["O", "2i", 0.1547, 0.7036, 0.2257], ["O", "2i", 0.193, 0.414, 0.2342], ["O", "2i", 0.2947, 0.9418, 0.6674], ["O", "2i", 0.2984, 0.6814, 0.4725], ["O", "2i", 0.3357, 0.0531, 0.3632], ["O", "2i", 0.3866, 0.2026, 0.9167], ["O", "2i", 0.4381, 0.7195, 0.7402], ["O", "2i", 0.4591, 0.2797, 0.6921]], "relaxed_in": "r²SCAN", "starting_structure": "a guess, made by putting other elements into another crystal's structure, and relaxing or resizing it with learned potentials"}, "values": {"mean_charges_e": {"Rb": 0.89, "Ca": 1.63, "Si": 3.33, "O": -1.67}, "charges_of_unlike_sites_e": {"O1": -1.69, "O2": -1.63, "O3": -1.7, "O4": -1.63, "O5": -1.7, "O6": -1.7, "O7": -1.7, "O8": -1.63, "O9": -1.63, "O10": -1.7}, "mean_basin_volumes_Å3": {"Rb": 27.3, "Ca": 13.2, "Si": 2.8, "O": 18.6}}, "ground_state": {"method": "r²SCAN", "program": "our DFT code", "energy_above_hull_meV_per_atom": 0, "magnetic_order": "none"}, "notes_on_the_results": {"notes": ["The basins leave out 2% of the cell, where the density is under 0.001 electrons per bohr³."]}, "run_times": {"this_property": ["Our DFT code, r²SCAN single point with Bader charges (34 atoms, 80 k-points): 51 s on 16 vCPUs (Intel Xeon)."]}}